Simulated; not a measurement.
{"formula": "Fr5HBr4", "space_group": "I4/mmm", "property": "effective masses", "method": {"name": "r²SCAN+rVV10 without spin–orbit coupling or phonons, as the bare bands' conductivity masses, averaged over each edge's carriers at 300 K", "program": "The DFT code and BoltzTraP2 26.3.1", "known_error": "In our tests against HSE06 with spin–orbit coupling, r²SCAN's mean masses were 8% off for the electrons of 12 semiconductors and 13% off for the holes of nine, which were mostly too light."}, "notes": ["A carrier's mass is the harmonic mean over directions.", "The distance to the next band is the least at one k-point, among the states within 0.1 eV of the edge.", "Spin–orbit coupling on its heavy atoms can change the masses markedly.", "Values are capped at 50 mₑ. A heavier mass is only rough, and the interpolation's noise can make it far too light.", "Coordinates of k are in the reciprocal axes of the conventional cell.", "The remaining notes are on the crystal's structure and ground state.", "Nearly all the compounds of Fr from which the hull is built are copies of like elements' compounds, so a missing competing phase is likelier than usual.", "The gap in r²SCAN+rVV10 is typically 20 to 30% too narrow, by our tests."], "structure": {"cell": {"a": 5.152, "c": 36.022}, "sites": [["Fr", "2a", 0, 0, 0], ["Fr", "4e", 0, 0, 0.2006], ["Fr", "4e", 0, 0, 0.407], ["H", "2b", 0, 0, 0.5], ["Br", "4e", 0, 0, 0.0994], ["Br", "4e", 0, 0, 0.3036]], "relaxed_in": "r²SCAN+rVV10", "starting_structure": "a guess, made by putting other elements into another crystal's structure, with its cell estimated from like compounds, by learned potentials and a fit to DFT's volumes"}, "values": {"electron_mass_mₑ": 0.52, "electron_masses_by_direction_mₑ": {"in the ab plane": 0.36, "along c": 6.5}, "electron_density_of_states_mass_mₑ": 0.65, "effective_density_of_conduction_states_at_300_K_per_cm3": 1.3e+19, "conduction_bottom_at": "zone-boundary point k = (0, 0, 1)", "distance_to_the_next_conduction_band_eV": 0.5, "hole_mass_mₑ": 1.8, "hole_masses_by_direction_mₑ": {"in the ab plane": 1.2, "along c": "over 50"}, "hole_density_of_states_mass_mₑ": 3.3, "effective_density_of_valence_states_at_300_K_per_cm3": 1.5e+20, "valence_top_at": "zone-boundary point k = (0.5, 0, 0.5)", "distance_to_the_next_valence_band_eV": 1.86}, "ground_state": {"method": "r²SCAN+rVV10", "program": "dft", "energy_above_hull_meV_per_atom": 66, "magnetic_order": "none"}, "notes_on_the_results": {"notes": ["Holes, whose edge lies at the zone-boundary point k = (0.5, 0, 0.5): 1.22 mₑ in the ab plane and 4300 along c, with a harmonic mean of 1.83. Their density-of-states mass, with all bands and valleys, is 3.26 mₑ. At the edge's own wavevector, the next band lies 2.02 eV lower. Among the states within 0.1 eV of the edge, that vertical distance falls to about 1.86 eV."]}, "run_times": {"this_property": ["r²SCAN+rVV10 single point with band energies, 2 runs (10 atoms, 25 k-points): 47 s (bands at 21 k-points) and 47 s (bands at 1 k-point) on 4 vCPUs (Intel Xeon).", "r²SCAN+rVV10 single point with band energies, 5 runs (10 atoms, 25 k-points): from 20 s (bands at 112 k-points) to 79 s (bands at 320 k-points) on 16 vCPUs (Intel Xeon), summing to 3.9 min.", "BoltzTraP2, band interpolation and Boltzmann transport (10 atoms, 2 bands, 302 irreducible k-points): 4 s on 4 vCPUs (AMD EPYC).", "Together these used 68 vCPU-minutes."]}}